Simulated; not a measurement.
{"material": "P4/mmm FeNi(001) on I4₁/a SrWO₄(001)", "family": "metals on semiconductors and insulators", "design": {"substrate": "SrWO4", "film": "FeNi", "fit": 1}, "method": "One abrupt interface between two stoichiometric slabs in vacuum, at 0 K, with the film strained to the substrate. Indices are on the axes of each space group's standard setting. Each crystal was relaxed beforehand in r²SCAN+rVV10 in VASP. The learned potential PET-MAD ranked its faces and endings, and with D3 chose the arrangement, and but for magnetic metals and some other magnets set the film's thinning and inner displacements and each slab's far face, which DFT holds as they are. r²SCAN+rVV10 in our DFT code (PAW, 480 eV, dipole correction) relaxed up to 6 Å on each side of the interface, and the same atoms of each slab alone, for up to three pairs of endings. The values are those of the pair with the highest work of separation less the cost of its two cuts, which is the potential's less what the bare slabs gain in DFT. Band edges are those of the unstrained bulk crystals in HSE06, plus any spin–orbit shift from r²SCAN in VASP, lined up by the atoms' potentials in each slab's middle, and followed to the interface along any field there.", "check_against_measurements": {"summary": "The barriers were compared with published measurements on 249 pairs, whatever face was measured and with a pair's two barriers related by its measured gap, and were 0.45 eV off for electrons and 0.53 for holes (root mean square), with the largest misses on wide gaps. Their differences between two substrates under one metal beat predicting none, though for electrons only narrowly without the gaps of over 5 eV, but those between two metals on one substrate didn't: they were 0.44 eV off against 0.38, though 70% of those measured at 0.2 eV or more had the right sign. The works were compared with those of 62 pairs, mostly from liquid drops on ceramics or glass and then raised by 28% (the median by which the solid metals' calculated surface energies exceed their liquids' measured surface tensions), and were 0.76 J/m² too high on average, most of all on nitrides, SiC and diamond, and their differences were worse than predicting none (1.04 against 0.54 J/m²). The dipole is unchecked. Where two metals' barriers were calculated to differ by 0.65 eV or more, the measured difference was typically a third of that, so a ranking of metals is the calculation's, and may not hold in real contacts. The 25 electron barriers that were calculated at 0.6 eV or less, with 1.5 eV or more for holes, were 0.5 eV too low on average. About a fifth of the library was added after this comparison: most of its magnets, ordered alloys and semimetals, every crystal of over 24 atoms, and those with Pr, Nd or a noble gas. Eleven electron barriers with those metals, seven of them Cr's, were then 0.77 eV off, or 0.43 without Cr on BN, which was 2.2 eV too low. Three more were stopped unfinished.", "properties": {"electron barrier": {"bar": "missed, with an error in a change of substrate of 0.63 eV, against a bar of 0.40 and 1.31 for predicting no change", "least_change_taken_as_resolved": "0.65 eV"}, "hole barrier": {"bar": "missed, with an error in a change of substrate of 0.80 eV, against a bar of 0.40 and 1.71 for predicting no change", "least_change_taken_as_resolved": "0.8 eV"}}, "failed": {"a barrier's change between two metals on one substrate": "an error of 0.44 eV, against a bar of 0.40 and 0.38 for predicting no change", "work of separation": "an error in a change of 1.04 J/m², against a bar of 0.45 and 0.54 for predicting no change"}}, "known_limit": "Against measurements of liquid metals on crystals with a gap, this method's works of separation did worse than predicting no change. They are those of ideal, clean faces, and can be many times the measured ones, above all on diamond, SiC and nitrides. Our DFT code often warns that a k-mesh, which is shifted off Γ, lacks the crystal's symmetry. For 107 bulk crystals with that warning, the HSE06 gaps were within 0.1 eV of VASP's. Its effect on the slabs is untested.", "warnings": ["r²SCAN often makes a magnetic metal's moments too large, as it may FeNi's.", "Nothing tests how far the two crystals would react in time, or whether this interface could be grown. Other faces, endings or oxygen contents can give very different values."], "substrate": {"formula": "SrWO4", "space_group": "I4_1/a", "lattice_lengths_A": [5.406, 5.406, 11.843], "face": "(001)", "cells_in_the_ending": 1, "outer_planes_before_relaxing": "O₂, SrW at 1.0 Å, O₂ at 2.0 Å, O₂ at 3.0 Å", "on_the_relaxed_bare_face": "each element's outermost atom lies at a depth of 0.0 Å for O, 0.9 Å for Sr and 1.0 Å for W", "hse06_gap_eV": 5.95, "r2scan_rvv10_gap_without_spin_orbit_coupling_eV": 4.91, "spin_orbit_coupling_included": true, "bare_ionisation_energy_eV": 8.27, "bare_electron_affinity_eV": 2.32}, "film": {"formula": "FeNi", "space_group": "P4/mmm", "lattice_lengths_A": [2.498, 2.498, 3.536], "face": "(001)", "cells_in_the_ending": 1, "outer_planes_before_relaxing": "Ni, Fe at 1.8 Å", "on_the_relaxed_bare_face": "each element's outermost atom lies at a depth of 0.0 Å for Ni and 1.8 Å for Fe", "note": "The lattice lengths are the unstrained crystal's, and the bare levels the strained film's.", "bare_work_function_eV": 4.58}, "fit": "5 cells of FeNi(001) on 1 of SrWO₄(001), with [2-10] along [100], in 29.2 Å² and 82 atoms; the film is strained by −3.2% and −3.2% in the plane and +3.5% along its normal", "values": {"electron_barrier_eV": 1.66, "hole_barrier_eV": 4.29, "work_of_separation_J_per_m2": 0.89, "shortest_distance_across_A": 1.93, "interface_dipole_eV": 0.59}, "standard_errors": {}, "definitions": {"electron_barrier_eV": "The substrate's conduction edge less the Fermi level.", "hole_barrier_eV": "The Fermi level less the substrate's valence edge.", "work_of_separation_J_per_m2": "The energy to part the interface into two relaxed slabs, with the film still strained.", "shortest_distance_across_A": "The shortest distance between an atom of the substrate and one of the film.", "interface_dipole_eV": "How far joining raises the film's levels against the substrate's, from where a common vacuum level puts them."}, "search": ["the learned potential PET-MAD, with D3's dispersion, relaxed 32 placings of 2 pairs of endings, and has a work of separation of 0.99 J/m² for this one", "SrWO₄ ends, before relaxing and in one cell of its face, in O₂, SrW at 1.0 Å, O₂ at 2.0 Å, O₂ at 3.0 Å", "FeNi ends, before relaxing and in one cell of its face, in Ni, Fe at 1.8 Å", "the potential has no spin, and was given Cr in place of Fe", "in the search, magnetic FeNi kept its bulk's structure throughout"], "other_endings": ["in the same DFT with FeNi ending in Fe, Ni at 1.8 Å, which ranks 0.04 J/m² behind: electron barrier 1.52 eV, hole barrier 4.43 eV, dipole +1.14 eV and work of separation 0.88 J/m², with a bare work function of 4.98 eV for FeNi and Fe–O nearest across (its joined cell's furthest atom, of O, moved 1.83 Å; less sure, for a rearranged joined cell and the start of a reaction or of mixing)"], "bonding": "shortest distance across 1.93 Å (Ni–O, the film's atom first); contacts within 1.17 times their covalent radii and 0.7 Å of both atoms' shortest: Ni–O 10.3 per nm² at 1.93–2.19 Å, Ni–W 3.4 per nm² at 2.59 Å, Ni–Sr 6.8 per nm² at 3.29–3.60 Å", "magnetism": ["bulk FeNi is ferromagnetic, with 2.9 µB on Fe and 0.7 µB on Ni and 3.5 µB for each formula unit, which came lowest from 10 collinear starts in VASP's r²SCAN before it was relaxed, by 135 meV for each magnetic atom; longer and non-collinear orders weren't tried, and the real crystal's may differ", "in our DFT code's spheres, which differ from VASP's, its magnetic atoms nearest the interface have 0.5 to 0.8 µB on Ni, against 0.8 µB on Ni at the bare face; inside the slab they have 0.7 µB on Ni and 2.8 to 2.9 µB on Fe", "with spins started as in the bulk, the joined cell has 68.8 µB, and its parts 69.5"], "moments_of_the_structures_atoms_bohr_magnetons": [0.0, 0.0, -0.0, -0.0, 0.0, 0.0, 0.0, 0.0, 0.0, 0.0, 0.0, 0.0, 0.0, -0.0, 0.0, -0.0, 0.0, 0.0, 0.0, -0.0, 0.0, 0.0, -0.0, -0.0, 0.0, 0.0, 0.0, 0.0, 0.0, 0.0, -0.0, 0.0, -0.0, -0.0, 0.0, 0.0, -0.0, -0.0, -0.0, -0.02, 0.02, 0.01, 3.01, 0.73, 2.86, 0.72, 2.85, 0.71, 2.84, 0.72, 3.01, 0.74, 2.86, 0.71, 2.86, 0.72, 2.87, 0.76, 3.01, 0.74, 2.86, 0.71, 2.86, 0.72, 2.9, 0.53, 3.01, 0.73, 2.86, 0.71, 2.85, 0.72, 2.85, 0.74, 3.01, 0.74, 2.85, 0.71, 2.86, 0.73, 2.89, 0.73], "structure": {"cell_A": [[5.406, 0.0, 0.0], [0.0, 5.406, 0.0], [0.0, 0.0, 48.0]], "symbols": "O O Sr W O O O O Sr W O O O O Sr W O O O O Sr W O O O O Sr W O O O O Sr W O O O O Sr W O O Fe Ni Fe Ni Fe Ni Fe Ni Fe Ni Fe Ni Fe Ni Fe Ni Fe Ni Fe Ni Fe Ni Fe Ni Fe Ni Fe Ni Fe Ni Fe Ni Fe Ni Fe Ni Fe Ni Fe Ni", "substrate_atoms": 42, "positions_from_the_learned_potential_A": [[0.85, 4.23, 6.85], [4.55, 1.18, 6.86], [2.7, 2.7, 7.81], [5.4, 0.0, 7.86], [4.11, 4.53, 8.77], [1.29, 0.87, 8.77], [1.27, 3.52, 9.76], [4.13, 1.89, 9.76], [2.7, 0.0, 10.74], [5.4, 2.7, 10.72], [4.63, 3.96, 11.72], [0.78, 1.45, 11.72], [3.48, 1.43, 12.72], [1.93, 3.98, 12.72], [0.0, 0.0, 13.71], [2.7, 2.7, 13.71], [1.43, 1.93, 14.7], [3.98, 3.48, 14.7], [3.98, 0.78, 15.68], [1.43, 4.63, 15.68], [0.0, 2.7, 16.67], [2.7, 0.0, 16.67], [1.93, 1.27, 17.66], [3.48, 4.13, 17.66], [0.78, 4.13, 18.64], [4.63, 1.27, 18.64], [2.7, 2.7, 19.63], [0.0, 0.0, 19.63], [4.13, 4.63, 20.62], [1.27, 0.78, 20.62], [1.31, 3.49, 21.63], [4.1, 1.92, 21.64], [2.7, 5.41, 22.61], [5.4, 2.71, 22.56], [4.65, 3.99, 23.54], [0.74, 1.45, 23.57], [3.37, 1.34, 24.81], [1.98, 3.96, 24.82], [0.03, 0.01, 25.47], [2.74, 2.69, 25.8], [1.31, 1.87, 26.68], [4.27, 3.47, 26.41], [3.88, 1.87, 41.15], [4.42, 3.49, 39.32], [3.88, 1.87, 37.49], [4.42, 3.49, 35.65], [3.88, 1.87, 33.82], [4.42, 3.49, 31.99], [3.88, 1.87, 30.16], [4.42, 3.49, 28.33], [4.96, 5.12, 41.15], [0.09, 1.33, 39.32], [4.96, 5.12, 37.49], [0.09, 1.33, 35.65], [4.96, 5.12, 33.82], [0.09, 1.33, 31.99], [4.96, 5.12, 30.16], [0.09, 1.33, 28.33], [1.71, 0.79, 41.15], [2.25, 2.41, 39.32], [1.71, 0.79, 37.49], [2.25, 2.41, 35.65], [1.71, 0.79, 33.82], [2.25, 2.41, 31.99], [1.71, 0.79, 30.16], [2.25, 2.41, 28.33], [2.79, 4.03, 41.15], [3.34, 0.25, 39.32], [2.79, 4.03, 37.49], [3.34, 0.25, 35.65], [2.79, 4.03, 33.82], [3.34, 0.25, 31.99], [2.79, 4.03, 30.16], [3.34, 0.25, 28.33], [0.63, 2.95, 41.15], [1.17, 4.57, 39.32], [0.63, 2.95, 37.49], [1.17, 4.57, 35.65], [0.63, 2.95, 33.82], [1.17, 4.57, 31.99], [0.63, 2.95, 30.16], [1.17, 4.57, 28.33]], "relaxed_positions_A": [[0.85, 4.23, 6.85], [4.55, 1.18, 6.86], [2.7, 2.7, 7.81], [5.4, 0.0, 7.86], [4.11, 4.53, 8.77], [1.29, 0.87, 8.77], [1.27, 3.52, 9.76], [4.13, 1.89, 9.76], [2.7, 0.0, 10.74], [5.4, 2.7, 10.72], [4.63, 3.96, 11.72], [0.78, 1.45, 11.72], [3.48, 1.43, 12.72], [1.93, 3.98, 12.72], [0.0, 0.0, 13.71], [2.7, 2.7, 13.71], [1.43, 1.93, 14.7], [3.98, 3.48, 14.7], [3.98, 0.78, 15.68], [1.43, 4.63, 15.68], [0.0, 2.7, 16.67], [2.7, 0.0, 16.67], [1.93, 1.27, 17.66], [3.48, 4.13, 17.66], [0.78, 4.13, 18.64], [4.63, 1.27, 18.64], [2.7, 2.7, 19.63], [0.0, 0.0, 19.63], [4.13, 4.63, 20.62], [1.27, 0.78, 20.62], [1.3, 3.49, 21.6], [4.11, 1.92, 21.6], [2.7, 5.4, 22.65], [5.4, 2.71, 22.55], [4.65, 3.99, 23.52], [0.74, 1.44, 23.55], [3.39, 1.34, 24.77], [1.97, 3.97, 24.78], [0.02, 0.01, 25.49], [2.74, 2.69, 25.76], [1.32, 1.87, 26.63], [4.26, 3.47, 26.38], [3.87, 1.87, 41.12], [4.41, 3.49, 39.29], [3.87, 1.87, 37.46], [4.41, 3.49, 35.63], [3.87, 1.87, 33.8], [4.41, 3.49, 31.99], [3.87, 1.88, 30.13], [4.42, 3.53, 28.3], [4.95, 5.11, 41.12], [0.09, 1.33, 39.29], [4.95, 5.11, 37.46], [0.09, 1.33, 35.63], [4.95, 5.11, 33.8], [0.08, 1.33, 31.98], [4.95, 5.12, 30.15], [0.1, 1.31, 28.37], [1.71, 0.79, 41.12], [2.25, 2.41, 39.29], [1.71, 0.79, 37.46], [2.25, 2.41, 35.63], [1.71, 0.79, 33.8], [2.25, 2.41, 31.98], [1.71, 0.79, 30.18], [2.24, 2.41, 28.28], [2.79, 4.03, 41.12], [3.33, 0.25, 39.29], [2.79, 4.03, 37.46], [3.33, 0.25, 35.63], [2.79, 4.03, 33.8], [3.34, 0.25, 31.98], [2.81, 4.01, 30.16], [3.33, 0.26, 28.41], [0.63, 2.95, 41.12], [1.17, 4.57, 39.29], [0.63, 2.95, 37.46], [1.17, 4.57, 35.63], [0.63, 2.95, 33.8], [1.17, 4.57, 31.98], [0.62, 2.96, 30.16], [1.21, 4.58, 28.45]], "largest_force_eV_per_A": 0.039}, "run_times": ["structure search with the learned potential PET-MAD and D3 (82 atoms): 218 s on 16 vCPUs (AMD EPYC).", "r²SCAN+rVV10 potentials and edges of a bulk crystal in our DFT code (12 atoms): 6 s on 16 vCPUs (AMD EPYC).", "HSE06 band edges of a bulk crystal in our DFT code (12 atoms): 15 s on 16 vCPUs (Intel Xeon).", "r²SCAN+rVV10 relaxation of a slab in our DFT code, 5 runs (40 to 82 atoms): 38 to 3,649 s each on 16 vCPUs (AMD EPYC, Intel Xeon).", "r²SCAN+rVV10 single point of a slab in our DFT code, 5 runs (40 to 82 atoms): 36 to 960 s each on 16 vCPUs (AMD EPYC, Intel Xeon)."]}